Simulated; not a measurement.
{"material": "I4/mmm Y₂BiO₂(001) on F-43m CdTe(110)", "family": "metals on semiconductors and insulators", "design": {"substrate": "CdTe", "film": "Y2BiO2", "fit": 1}, "method": "One abrupt interface between two stoichiometric slabs in vacuum, at 0 K, with the film strained to the substrate. Indices are on the axes of each space group's standard setting. Each crystal was relaxed beforehand in r²SCAN+rVV10 in VASP. The learned potential PET-MAD ranked its faces and endings, and with D3 chose the arrangement, and but for magnetic metals and some other magnets set the film's thinning and inner displacements and each slab's far face, which DFT holds as they are. r²SCAN+rVV10 in our DFT code (PAW, 480 eV, dipole correction) relaxed up to 6 Å on each side of the interface, and the same atoms of each slab alone, for up to three pairs of endings. The values are those of the pair with the highest work of separation less the cost of its two cuts, which is the potential's less what the bare slabs gain in DFT. Band edges are those of the unstrained bulk crystals in HSE06, plus any spin–orbit shift from r²SCAN in VASP, lined up by the atoms' potentials in each slab's middle, and followed to the interface along any field there.", "check_against_measurements": {"summary": "The barriers were compared with published measurements on 249 pairs, whatever face was measured and with a pair's two barriers related by its measured gap, and were 0.45 eV off for electrons and 0.53 for holes (root mean square), with the largest misses on wide gaps. Their differences between two substrates under one metal beat predicting none, though for electrons only narrowly without the gaps of over 5 eV, but those between two metals on one substrate didn't: they were 0.44 eV off against 0.38, though 70% of those measured at 0.2 eV or more had the right sign. The works were compared with those of 62 pairs, mostly from liquid drops on ceramics or glass and then raised by 28% (the median by which the solid metals' calculated surface energies exceed their liquids' measured surface tensions), and were 0.76 J/m² too high on average, most of all on nitrides, SiC and diamond, and their differences were worse than predicting none (1.04 against 0.54 J/m²). The dipole is unchecked. Where two metals' barriers were calculated to differ by 0.65 eV or more, the measured difference was typically a third of that, so a ranking of metals is the calculation's, and may not hold in real contacts. The 25 electron barriers that were calculated at 0.6 eV or less, with 1.5 eV or more for holes, were 0.5 eV too low on average. About a fifth of the library was added after this comparison: most of its magnets, ordered alloys and semimetals, every crystal of over 24 atoms, and those with Pr, Nd or a noble gas. Eleven electron barriers with those metals, seven of them Cr's, were then 0.77 eV off, or 0.43 without Cr on BN, which was 2.2 eV too low. Three more were stopped unfinished.", "properties": {"electron barrier": {"bar": "missed, with an error in a change of substrate of 0.63 eV, against a bar of 0.40 and 1.31 for predicting no change", "least_change_taken_as_resolved": "0.65 eV"}, "hole barrier": {"bar": "missed, with an error in a change of substrate of 0.80 eV, against a bar of 0.40 and 1.71 for predicting no change", "least_change_taken_as_resolved": "0.8 eV"}}, "failed": {"a barrier's change between two metals on one substrate": "an error of 0.44 eV, against a bar of 0.40 and 0.38 for predicting no change", "work of separation": "an error in a change of 1.04 J/m², against a bar of 0.45 and 0.54 for predicting no change"}}, "warnings": ["Nothing tests how far the two crystals would react in time, or whether this interface could be grown. Other faces, endings or oxygen contents can give very different values."], "caution": "Some of these results are doubtful; see the notes after them.", "substrate": {"formula": "CdTe", "space_group": "F-43m", "lattice_lengths_A": [6.527, 6.527, 6.527], "face": "(110)", "cells_in_the_ending": 1, "outer_planes_before_relaxing": "CdTe, CdTe at 2.3 Å", "on_the_relaxed_bare_face": "each element's outermost atom lies at a depth of 0.0 Å for Te and 0.8 Å for Cd", "hse06_gap_eV": 1.29, "r2scan_rvv10_gap_without_spin_orbit_coupling_eV": 1.17, "spin_orbit_coupling_included": true, "bare_ionisation_energy_eV": 5.45, "bare_electron_affinity_eV": 4.16}, "film": {"formula": "Y2BiO2", "space_group": "I4/mmm", "lattice_lengths_A": [3.855, 3.855, 13.401], "face": "(001)", "cells_in_the_ending": 1, "outer_planes_before_relaxing": "Y, O₂ at 1.1 Å, Y at 2.2 Å", "on_the_relaxed_bare_face": "each element's outermost atom lies at a depth of 0.0 Å for Y, 0.9 Å for O and 4.2 Å for Bi", "note": "The lattice lengths are the unstrained crystal's, and the bare levels the strained film's.", "bare_work_function_eV": 3.99}, "fit": "6 cells of Y₂BiO₂(001) on 3 of CdTe(110), with [010] along [1-1-2], in 90.4 Å² and 120 atoms; the film is strained by +3.7% and −2.2% in the plane and −0.3% along its normal", "values": {"electron_barrier_eV": 0.72, "hole_barrier_eV": 0.57, "work_of_separation_J_per_m2": 1.85, "shortest_distance_across_A": 3.14, "interface_dipole_eV": -0.88}, "standard_errors": {}, "definitions": {"electron_barrier_eV": "The substrate's conduction edge less the Fermi level.", "hole_barrier_eV": "The Fermi level less the substrate's valence edge.", "work_of_separation_J_per_m2": "The energy to part the interface into two relaxed slabs, with the film still strained.", "shortest_distance_across_A": "The shortest distance between an atom of the substrate and one of the film.", "interface_dipole_eV": "How far joining raises the film's levels against the substrate's, from where a common vacuum level puts them."}, "search": ["the learned potential PET-MAD, with D3's dispersion, relaxed 32 placings of 2 pairs of endings, and has a work of separation of 1.87 J/m² for this one", "CdTe ends, before relaxing and in one cell of its face, in CdTe, CdTe at 2.3 Å", "Y₂BiO₂ ends, before relaxing and in one cell of its face, in Y, O₂ at 1.1 Å, Y at 2.2 Å"], "other_endings": ["in the same DFT with Y₂BiO₂ ending in Bi, Y at 2.2 Å, which ranks 1.31 J/m² behind: electron barrier 0.46 eV, hole barrier 0.83 eV, dipole +0.14 eV and work of separation 0.45 J/m², with a bare work function of 4.75 eV for Y₂BiO₂ and Bi–Cd nearest across (its joined cell's furthest atom, of Bi, moved 0.57 Å)"], "bonding": "shortest distance across 3.14 Å (Y–Te, the film's atom first); contacts within 1.17 times their covalent radii and 0.7 Å of both atoms' shortest: Y–Te 12.2 per nm² at 3.14–3.80 Å, Y–Cd 12.2 per nm² at 3.26–3.69 Å", "structure": {"cell_A": [[4.615, 6.527, 0.0], [-9.23, 6.527, 0.0], [0.0, 0.0, 48.0]], "symbols": "Cd Te Cd Te Cd Te Cd Te Cd Te Cd Te Cd Te Cd Te Cd Te Cd Te Cd Te Cd Te Cd Te Cd Te Cd Te Cd Te Cd Te Cd Te Cd Te Cd Te Cd Te Cd Te Cd Te Cd Te Cd Te Cd Te Cd Te Cd Te Cd Te Cd Te Bi Y O O Y Bi Y O O Y Bi Y O O Y Bi Y O O Y Bi Y O O Y Bi Y O O Y Bi Y O O Y Bi Y O O Y Bi Y O O Y Bi Y O O Y Bi Y O O Y Bi Y O O Y", "substrate_atoms": 60, "positions_from_the_learned_potential_A": [[-2.31, 10.26, 7.47], [-4.62, 11.57, 6.67], [-4.62, 6.46, 9.09], [-2.31, 8.11, 9.22], [-2.31, 9.79, 11.48], [-4.62, 11.42, 11.48], [-4.62, 13.05, 13.79], [-2.31, 8.16, 13.79], [-2.31, 9.79, 16.09], [-4.62, 11.42, 16.09], [-4.62, 6.53, 18.4], [-2.31, 8.16, 18.4], [-2.31, 9.79, 20.71], [-4.62, 11.42, 20.71], [-4.62, 6.53, 23.02], [-2.31, 8.16, 23.02], [-2.43, 9.57, 25.41], [-4.49, 11.53, 25.32], [-5.49, 4.96, 27.86], [-2.75, 8.09, 27.87], [2.3, 3.73, 7.47], [-0.0, 5.04, 6.67], [-4.62, 12.99, 9.09], [-6.93, 8.11, 9.22], [2.31, 3.26, 11.48], [0.0, 4.9, 11.48], [0.0, 6.53, 13.79], [-6.92, 8.16, 13.79], [2.31, 3.26, 16.09], [0.0, 4.9, 16.09], [0.0, 0.0, 18.4], [-6.92, 8.16, 18.4], [-6.92, 9.79, 20.71], [0.0, 4.9, 20.71], [0.0, 0.0, 23.02], [-6.92, 8.16, 23.02], [2.38, 3.42, 25.26], [-0.05, 4.85, 25.24], [-8.66, 6.43, 27.85], [-6.6, 9.74, 28.16], [-2.31, 3.73, 7.47], [-4.62, 5.04, 6.67], [-0.0, 6.46, 9.09], [2.3, 8.11, 9.22], [-2.31, 3.26, 11.48], [-4.62, 4.9, 11.48], [-4.62, 6.53, 13.79], [2.31, 8.16, 13.79], [-2.31, 3.26, 16.09], [-4.62, 4.9, 16.09], [0.0, 6.53, 18.4], [2.31, 8.16, 18.4], [-2.31, 3.26, 20.71], [-4.62, 4.9, 20.71], [0.0, 6.53, 23.02], [2.31, 8.16, 23.02], [-2.33, 3.18, 25.37], [-4.7, 4.69, 25.17], [-0.2, 5.74, 27.95], [-2.42, 2.24, 28.09], [-2.52, 2.3, 41.33], [-0.59, 8.27, 38.87], [0.95, 7.19, 37.71], [-4.05, 3.38, 37.82], [-2.51, 2.29, 36.68], [-0.59, 8.27, 34.49], [-2.5, 2.29, 32.3], [-4.04, 3.4, 31.11], [0.96, 7.18, 31.26], [-0.56, 8.27, 30.12], [-8.67, 6.65, 41.33], [2.49, 6.1, 38.87], [-5.2, 11.54, 37.71], [-0.97, 1.2, 37.82], [-8.67, 6.64, 36.68], [2.49, 6.09, 34.49], [-8.67, 6.61, 32.29], [-0.97, 1.18, 31.12], [-5.21, 11.52, 31.2], [2.46, 6.07, 30.12], [-5.59, 4.47, 41.33], [-3.67, 10.45, 38.87], [-2.13, 9.36, 37.71], [-7.13, 5.55, 37.82], [-5.59, 4.47, 36.68], [-3.66, 10.44, 34.49], [-5.58, 4.49, 32.27], [-7.13, 5.55, 31.11], [-2.11, 9.37, 31.23], [-3.67, 10.4, 30.08], [-0.21, 5.56, 41.33], [-2.9, 5.01, 38.87], [-1.36, 3.92, 37.71], [-1.74, 6.64, 37.82], [-0.21, 5.55, 36.68], [-2.89, 5.0, 34.49], [-0.21, 5.56, 32.32], [-1.74, 6.65, 31.13], [-1.36, 3.93, 31.24], [-2.87, 5.02, 30.11], [-6.36, 9.91, 41.33], [0.18, 2.83, 38.87], [-7.51, 8.27, 37.71], [1.33, 4.47, 37.82], [-6.36, 9.9, 36.68], [0.18, 2.83, 34.49], [-6.35, 9.9, 32.31], [1.32, 4.47, 31.17], [-7.52, 8.26, 31.27], [0.18, 2.83, 30.13], [-3.29, 7.74, 41.33], [-5.97, 7.19, 38.87], [-4.43, 6.1, 37.71], [-4.82, 8.82, 37.82], [-3.28, 7.73, 36.68], [-5.97, 7.18, 34.49], [-3.27, 7.74, 32.3], [-4.81, 8.81, 31.13], [-4.42, 6.12, 31.2], [-5.99, 7.22, 30.12]], "relaxed_positions_A": [[-2.31, 10.26, 7.47], [-4.62, 11.57, 6.67], [-4.62, 6.46, 9.09], [-2.31, 8.11, 9.22], [-2.31, 9.79, 11.48], [-4.62, 11.42, 11.48], [-4.62, 13.05, 13.79], [-2.31, 8.16, 13.79], [-2.31, 9.79, 16.09], [-4.62, 11.42, 16.09], [-4.62, 6.53, 18.4], [-2.31, 8.16, 18.4], [-2.31, 9.79, 20.71], [-4.62, 11.42, 20.71], [-4.62, 6.53, 23.02], [-2.31, 8.16, 23.02], [-2.44, 9.58, 25.42], [-4.49, 11.55, 25.32], [-5.53, 4.89, 27.86], [-2.77, 8.08, 27.88], [2.3, 3.73, 7.47], [-0.0, 5.04, 6.67], [-4.62, 12.99, 9.09], [-6.93, 8.11, 9.22], [2.31, 3.26, 11.48], [0.0, 4.9, 11.48], [0.0, 6.53, 13.79], [-6.92, 8.16, 13.79], [2.31, 3.26, 16.09], [0.0, 4.9, 16.09], [0.0, 0.0, 18.4], [-6.92, 8.16, 18.4], [-6.92, 9.79, 20.71], [0.0, 4.9, 20.71], [0.0, 0.0, 23.02], [-6.92, 8.16, 23.02], [2.4, 3.41, 25.27], [-0.04, 4.85, 25.24], [-8.65, 6.44, 27.86], [-6.58, 9.69, 28.16], [-2.31, 3.73, 7.47], [-4.62, 5.04, 6.67], [-0.0, 6.46, 9.09], [2.3, 8.11, 9.22], [-2.31, 3.26, 11.48], [-4.62, 4.9, 11.48], [-4.62, 6.53, 13.79], [2.31, 8.16, 13.79], [-2.31, 3.26, 16.09], [-4.62, 4.9, 16.09], [0.0, 6.53, 18.4], [2.31, 8.16, 18.4], [-2.31, 3.26, 20.71], [-4.62, 4.9, 20.71], [0.0, 6.53, 23.02], [2.31, 8.16, 23.02], [-2.33, 3.18, 25.37], [-4.69, 4.69, 25.17], [-0.19, 5.71, 27.95], [-2.44, 2.25, 28.11], [-2.51, 2.29, 41.38], [-0.58, 8.26, 38.92], [0.96, 7.18, 37.77], [-4.04, 3.37, 37.87], [-2.51, 2.28, 36.73], [-0.58, 8.26, 34.54], [-2.5, 2.27, 32.29], [-4.03, 3.38, 31.12], [0.97, 7.17, 31.27], [-0.55, 8.25, 30.1], [-8.66, 6.64, 41.38], [2.49, 6.09, 38.92], [-5.2, 11.53, 37.77], [-0.97, 1.19, 37.87], [-8.66, 6.63, 36.73], [2.5, 6.08, 34.54], [-8.67, 6.6, 32.28], [-0.97, 1.17, 31.14], [-5.2, 11.5, 31.21], [2.47, 6.06, 30.1], [-5.59, 4.46, 41.38], [-3.66, 10.44, 38.92], [-2.12, 9.35, 37.77], [-7.12, 5.54, 37.87], [-5.58, 4.46, 36.73], [-3.66, 10.43, 34.54], [-5.57, 4.47, 32.26], [-7.13, 5.53, 31.13], [-2.1, 9.36, 31.23], [-3.65, 10.4, 30.08], [-0.2, 5.55, 41.38], [-2.89, 5.0, 38.92], [-1.35, 3.91, 37.77], [-1.74, 6.63, 37.87], [-0.2, 5.54, 36.73], [-2.89, 5.0, 34.54], [-0.2, 5.54, 32.3], [-1.73, 6.63, 31.14], [-1.35, 3.92, 31.26], [-2.85, 5.0, 30.1], [-6.36, 9.9, 41.38], [0.19, 2.83, 38.92], [-7.5, 8.26, 37.77], [1.34, 4.46, 37.87], [-6.35, 9.9, 36.73], [0.19, 2.82, 34.54], [-6.35, 9.89, 32.29], [1.33, 4.45, 31.18], [-7.52, 8.25, 31.28], [0.18, 2.82, 30.11], [-3.28, 7.73, 41.38], [-5.97, 7.18, 38.92], [-4.43, 6.09, 37.77], [-4.81, 8.81, 37.87], [-3.28, 7.72, 36.73], [-5.96, 7.17, 34.54], [-3.26, 7.72, 32.28], [-4.8, 8.8, 31.14], [-4.41, 6.1, 31.2], [-5.99, 7.19, 30.11]], "largest_force_eV_per_A": 0.018}, "notes_on_the_results": {"known_limit": "Against measurements of liquid metals on crystals with a gap, this method's works of separation did worse than predicting no change. They are those of ideal, clean faces, and can be many times the measured ones, above all on diamond, SiC and nitrides. Our DFT code often warns that a k-mesh, which is shifted off Γ, lacks the crystal's symmetry. For 107 bulk crystals with that warning, the HSE06 gaps were within 0.1 eV of VASP's. Its effect on the slabs is untested. ", "warnings": ["The joined cell has rearranged, moving an atom of Cd in CdTe by 1.9 Å, and another search could end elsewhere.", "The crystals have begun to react or mix, and the values include that. These atoms have lost at least half of their shortest bonds to their own crystal, and are bonded to the other: 2 Cd of CdTe (from Te to Y) and 2 Te of CdTe (from Cd to Y)."]}, "run_times": ["structure search with the learned potential PET-MAD and D3 (120 atoms): 198 s on 16 vCPUs (AMD EPYC).", "r²SCAN+rVV10 potentials and edges of a bulk crystal in our DFT code (2 atoms): 4 s on 16 vCPUs (AMD EPYC).", "HSE06 band edges of a bulk crystal in our DFT code (2 atoms): 9 s on 16 vCPUs (AMD EPYC).", "r²SCAN+rVV10 relaxation of a slab in our DFT code, 5 runs (60 to 120 atoms): 24 to 541 s each on 16 vCPUs (AMD EPYC, Intel Xeon).", "r²SCAN+rVV10 single point of a slab in our DFT code, 5 runs (60 to 120 atoms): 128 to 652 s each on 16 vCPUs (AMD EPYC, Intel Xeon)."]}